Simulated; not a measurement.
{"reaction": "Ru(CO)4 + PH3 → RuH(PH2)(CO)4", "what": "Oxidative addition in the gas: the metal inserts into the P–H bond of PH3.", "about": "One reaction of two uncharged molecules in the gas. The first is a precursor for atomic layer or chemical vapour deposition, a fragment of one or the product of its earlier exchanges, and the other a co-reactant, etchant, by-product or radical that it may meet. Such reactions run where doses overlap, and are only analogues of those on a surface. The reaction was listed by rule, so the same pair may react faster in another way, and its molecules may never have been made. Each is taken as a monomer, though some, such as BH3 and many of Al's, dimerise. Formulas show which atoms are joined, and no multiple bonds.", "method": {"program": "PySCF 2.15.1, in Gaussian basis sets with density fitting. Elements beyond Kr have scalar-relativistic core potentials, and lighter ones no relativity.", "search": "The learned potential OrbMol-v2 searched each molecule's shapes, conformers and spins. It sought the path from random guesses with the bonds half made, and by drawing the free molecules together, and followed each saddle down on both sides. Isomers of one complex are taken to interconvert freely.", "structures": "The lowest few forms of each molecule and the lowest path's saddles were relaxed in ωB97X-D3(BJ), in def2-TZVP with def2-SVP on C and H. So were that path's intermediates, and the reactants' complex and the deepest one where the potential binds them by over 34 kJ/mol, in one whole spin. That functional also gave the harmonic vibrations (by finite differences), the dipoles, the Mayer bond orders and the Hirshfeld charges, whose free atoms are spherical, spin-restricted Hartree–Fock ones. A structure that is marked as repeated is ωB97X-V's instead, as are its vibrations.", "energies": "Single points on those structures in def2-TZVPD, with no counterpoise correction. ωB97M-V is the main method, and each molecule has the spin that is lowest in it. Open shells are unrestricted, and so is a singlet saddle, pair's complex or molecule with a partly filled d shell, where ωB97X-D3(BJ) finds that lower. Those states were tested for stability only in that functional, from which the others start. The d⁰ molecules of Cr, Ru and Os were tested too, unless a doubt says otherwise, but are taken as open shells only where all four functionals prefer that by 8 kJ/mol or more, since exact exchange favours it. Other singlet molecules are restricted and untested. r²SCAN has no exact exchange, and usually puts barriers too low. Spin–orbit coupling is left out, but for the levels of free O, OH and halogen atoms, which are from separate first-order PBE0 runs in our DFT code.", "CCSD(T)": "On restricted Hartree–Fock orbitals with a frozen core, in def2-TZVPP, plus MP2's change on going to def2-QZVPP. It isn't extrapolated to a complete basis. Transition metals' outer s and p shells, and the d shells of Ga to Br and In to I, are correlated in these valence bases with no counterpoise correction, which overbinds their saddles and complexes (by up to 26 kJ/mol, or 39%, in a few tests in MP2).", "thermal_terms": "Ideal gases at 1 bar, of rigid rotors with unscaled harmonic vibrations, each in one conformer. The entropy of modes under about 100 cm⁻¹ is damped by Grimme's formula. All the methods share these terms.", "rates": "Transition-state theory from the free reactants over each saddle, with Eckart's tunnelling. That is in series with their meeting, as hard spheres 5 Å across, and with the products' parting, by detailed balance with such a meeting (or for a single product, with its falling apart at kT/h). They're forward rates, in the limit of high pressure, with any complex in a steady state. An error of 10 kJ/mol changes one eightfold at 300 °C. The shared entropies' error can be tenfold too, and isn't in the spread."}, "known_errors": ["Against measurements on small molecules, ωB97M-V missed three of our five marks. Its reaction enthalpies are off by 7 kJ/mol on average (8%) in 27 cases with no transition metal, which passed, and by 20 (24%) in 14 with one, which missed. Its 16 rates of abstraction are off threefold on average, which passed. Its 12 other rates are off twentyfold, and their changes between like cases by 106%, which missed. The worst are its only two of transition metals: Ti(NMe2)4 with NH3 is ten million times too slow, for no known reason, and Fe(CO)4 with H2, which changes spin, 20,000 times too fast. Its 20 activation energies are off by 7 kJ/mol (42%), which missed. In that order CCSD(T), which lacks that Ti case, is off by 6%, 16%, elevenfold, eightfold and 21%. Four more cases have no calculated rate. Nearly all the rates are of silanes and germanes, and none is of Mo, W, Ru, Rh or Ir, nor of an exchange between centres, a silylation, an addition to an oxo or a transfer of O.", "In 47 random cases with a rate, most of them small, a separate search from other random starts gave one over ten times higher in 1 (2%), by 300,000 times, and over ten times lower in 2.", "DFT refines only the potential's lowest saddle for a stage, unless that fails. "], "molecules": {"Ru(CO)4": {"spin": "singlet", "charges_e": ["Ru +0.13"], "dipole_D": 1.3, "symmetry_number": 2}, "PH3": {"spin": "singlet", "reacting_bonds": ["P–H 1.42 Å, order 0.98"], "charges_e": ["P +0.02"], "dipole_D": 0.72, "symmetry_number": 3}, "RuH(PH2)(CO)4": {"spin": "singlet", "reacting_bonds": ["Ru–P 2.46 Å, order 0.84", "Ru–H 1.63 Å, order 0.83"], "charges_e": ["Ru +0.20"], "dipole_D": 2.18, "symmetry_number": 1}}, "the_parted_bond_in_the_product": "P–H 2.79 Å, order 0.02", "reaction_enthalpy_at_298_K_kJ_mol": {"ωB97M-V": -128.5, "PW6B95-D3(BJ)": -103.0, "PBE0-D3(BJ)": -116.0, "r²SCAN-D4": -114.3, "CCSD(T)": -121.3, "range": "25.5 kJ/mol, 22% of their mean size", "signs": "agree"}, "of_which_zero_point_kJ_mol": 9.2, "reaction_entropy_at_298_K_J_mol_K": -152.7, "ωB97M-V_reaction_free_energy_at_1_bar_kJ_mol": {"100 °C": -71.4, "200 °C": -56.2, "300 °C": -41.2, "400 °C": -26.4}, "paths": [{"whole_spin": "singlet", "tries": 64, "path": "The lowest found. A lower one may exist.", "stages": [{"repeated": "So it was repeated in ωB97X-V, which gave any structure and vibrations here.", "no_barrier": "On the potential the free reactants can fall together into the product with no barrier. ωB97X-V single points at 22 places on that approach, from +12 to -128 kJ/mol over those molecules in their lowest spins (with the zero of the first run), show none over 4 kJ/mol, though one between two of them wouldn't show, and that functional and basis tend to bind more than ωB97M-V does."}], "lowest_complexes_found": [{"what": "the reactants' complex", "enthalpy_over_the_free_reactants_at_298_K_kJ_mol": {"ωB97M-V": -124.2, "PW6B95-D3(BJ)": -112.7, "PBE0-D3(BJ)": -131.4, "r²SCAN-D4": -127.4, "range": "18.7 kJ/mol, 15% of their mean size", "signs": "agree"}, "entropy_at_298_K_J_mol_K": -153.1, "parting": ["P–H 1.41 Å, order 0.95"], "forming": ["Ru–P 2.31 Å, order 0.93", "Ru–H 3.23 Å, order 0.00"], "charge_on_the_first_reactants_atoms_e": -0.12}]}], "rates": {"no_saddle": "The methods enter only by the reaction's free energy, so their agreement says nothing of the rate's error.", "°C": [100, 200, 300, 400], "log10_rate_constant_cm3_per_molecule_and_s": {"hard spheres": [-9.4, -9.3, -9.3, -9.3]}, "ωB97M-V_log10_chance_per_collision": [0.0, 0.0, 0.0, 0.0], "ωB97M-V_limited_at_300_°C_by": "the reactants' meeting, so this is only a ceiling, and the need to line up can make the real rate far lower"}, "doubts": ["A single product has to lose its energy in collisions, so at a reactor's low pressure the rate can be far lower, or the product may fall apart in another way."], "run_times": ["search over shapes, conformers and spins, with the learned potential OrbMol-v2, 3 runs (4 to 13 atoms): 14 to 81 s each on 4 vCPUs (AMD EPYC, Intel Xeon).", "ωB97X-D3(BJ) relaxations and vibrations, and single points in four functionals, in PySCF, 2 runs (9 to 13 atoms): 677 to 2,729 s each on 8 vCPUs (AMD EPYC).", "ωB97X-D3(BJ) relaxations and vibrations, and single points in four functionals, in PySCF (4 atoms): 21 s on 4 vCPUs (AMD EPYC).", "search for a reaction's path, with the learned potential OrbMol-v2 (13 atoms): 335 s on 16 vCPUs (AMD EPYC).", "ωB97X-D3(BJ) single points along a path, and a saddle search from its top, in PySCF (13 atoms): 8,311 s on 8 vCPUs (Intel Xeon).", "ωB97X-V single points along a path, in PySCF (13 atoms): 1,180 s on 32 vCPUs (AMD EPYC).", "ωB97X-D3(BJ) relaxation of a complex, its vibrations, and single points in four functionals, in PySCF (13 atoms): 1,998 s on 8 vCPUs (AMD EPYC).", "CCSD(T) in a triple-zeta basis, and MP2 in that and a quadruple-zeta one, in PySCF (9 atoms): 1,792 s on 16 vCPUs (AMD EPYC).", "CCSD(T) in a triple-zeta basis, and MP2 in that and a quadruple-zeta one, in PySCF (4 atoms): 7 s on 4 vCPUs (AMD EPYC).", "CCSD(T) in a triple-zeta basis, and MP2 in that and a quadruple-zeta one, in PySCF (13 atoms): 4,603 s on 32 vCPUs (Intel Xeon)."]}